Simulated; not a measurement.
{"property": "segregation of a dopant, solute or vacancy to a planar fault", "host": "AlAs", "host_structure": "zinc-blende", "fault": "antiphase boundary on (1 1 0)", "guest": "Zr on a site of Al, at a charge of +1", "series": ["Guests on sites of Al at the antiphase boundary on (1 1 0) in zinc-blende AlAs"], "definition": "A segregation energy is that of the cell with the guest at a site, less that with it at the reference, 9.1 Å from the fault's middle. A negative one means that the fault binds the guest. The two elements change places across the boundary, so that as built like atoms bond, as many of each. As the clean fault relaxed, its two sides moved 0.4 Å sideways from the ideal structure's. The cell has a uniform background of opposite charge, and no free carriers. The record is for this charge alone, which needn't be the stable one.", "method": "r²SCAN, with plane waves and PAW, in a fixed periodic cell of 216 sites, in which the faults lie 18 Å apart and the guest 11.4 Å from its images. The learned potential PET-MAD, which knows no charge, relaxed 20 starts, with the guest or its neighbours pushed off each site. r²SCAN relaxed every atom, from each ideal site and from a form off it, shaken and without symmetry. The plane waves faded out smoothly about a cutoff of 390 eV, with Gaussian smearing of 0.01 eV, and energies are taken to zero width. The k-mesh was 2×2×1, shifted off Γ. The DFT code's search for lower electronic states ran on each final structure, and included magnetic ones. HSE06 and PBEsol repeated the main sites as single points on r²SCAN's structures, at 300 and 300 eV. The structures were scaled by 0.999 for PBEsol, which brings the pure host to that functional's own volume. There is no spin–orbit coupling, and no vibration or temperature. Neighbours are listed out to 3.00 Å, or to 1.22 times the nearest one's distance if that is more.", "known_errors": "No segregation energy has been checked against a measurement. Wider or longer cells moved ten guests' energies by 0.003 eV (3%) on average, and at most by 0.019. A search with about three times the starts, and harder shakes, changed one of 32 cases drawn at random by over 0.01 eV: an interstitial H, by 0.08. None of those guests had a lone pair.", "segregation_energy_on_the_site_nearest_the_fault's_middle_eV": {"r2SCAN": 0.386, "HSE06": 0.356, "PBEsol": 0.154}, "agreement": "The methods agree on the sign. They span 0.232, or 78% of their mean size.", "lowest_site_near_the_fault": {"height_ang": -3.05, "segregation_energy_eV": {"r2SCAN": -0.127, "HSE06": -0.109, "PBEsol": -0.123}}, "sites": [{"height_ang": -0.99, "segregation_energy_eV": {"r2SCAN": 0.386, "HSE06": 0.356, "PBEsol": 0.154}, "r2SCAN": {"without_the_guest": {"neighbours_ang": "1 As at 2.462, 2 As at 2.484, 1 Al at 2.539"}, "neighbours_ang": "2 As at 2.591, 1 Al at 2.723, 1 As at 2.950, 2 As at 3.099", "move_off_the_site_ang": 0.97, "gap_on_a_mesh_that_misses_the_band_edges_eV": 0.96}}, {"height_ang": -3.05, "segregation_energy_eV": {"r2SCAN": -0.127, "HSE06": -0.109, "PBEsol": -0.123}, "r2SCAN": {"without_the_guest": {"neighbours_ang": "2 As at 2.451, 1 As at 2.470, 1 As at 2.492"}, "neighbours_ang": "2 As at 2.592, 1 As at 2.603, 1 As at 2.632", "move_off_the_site_ang": 0.08, "gap_on_a_mesh_that_misses_the_band_edges_eV": 0.63}}, {"height_ang": -5.09, "segregation_energy_eV": {"r2SCAN": -0.041}, "r2SCAN": {"without_the_guest": {"neighbours_ang": "1 As at 2.444, 3 As at 2.457"}, "neighbours_ang": "1 As at 2.582, 3 As at 2.595", "move_off_the_site_ang": 0.03, "gap_on_a_mesh_that_misses_the_band_edges_eV": 0.86}}, {"height_ang": -7.07, "segregation_energy_eV": {"r2SCAN": -0.022}, "r2SCAN": {"without_the_guest": {"neighbours_ang": "2 As at 2.458, 2 As at 2.467"}, "neighbours_ang": "2 As at 2.593, 1 As at 2.599, 1 As at 2.604", "move_off_the_site_ang": 0.02, "gap_on_a_mesh_that_misses_the_band_edges_eV": 0.86}}, {"height_ang": 9.09, "role": "the reference", "stands_at_eV": 0.0, "r2SCAN": {"without_the_guest": {"neighbours_ang": "2 As at 2.453, 2 As at 2.460"}, "neighbours_ang": "2 As at 2.590, 2 As at 2.595", "move_off_the_site_ang": 0.0, "gap_on_a_mesh_that_misses_the_band_edges_eV": 0.94}}], "clean_fault_r2SCAN": {"energy_mJ_per_m2": 978, "expansion_along_the_normal_ang": 0.1, "volume_for_each_site_ang3": 23.02}, "perfect_crystal_r2SCAN": {"space_group": "F-43m (216)", "unstrained_cell_to_which_the_indices_refer": {"a_ang": 5.679, "b_ang": 5.679, "c_ang": 5.679, "alpha": 90.0, "beta": 90.0, "gamma": 90.0}, "bulk_modulus_at_fixed_shape_and_sites_GPa": 76, "unstrained_gap_eV": 1.81}, "structures_r2SCAN": {"about": "The atoms are those nearest the guest, in Å from it, with z along the fault's normal.", "cell_ang": [[0.0, 11.358, 0.0], [-12.047, 0.0, 0.0], [0.0, 0.0, 36.341]], "at_a_height_of_-0.99_ang": ["Zr 0.000 0.000 0.000", "As 2.194 0.951 -0.997", "As -2.193 0.951 -0.998", "Al -0.002 -2.469 1.149", "As 0.000 -1.613 -2.470", "As -2.002 2.013 1.241", "As 2.002 2.013 1.241", "As 0.000 -0.890 3.134", "Al 0.000 3.520 1.153", "Al 2.037 0.493 3.246", "Al -2.037 0.493 3.246", "Al -4.084 -0.625 -0.802", "Al 4.086 -0.625 -0.802", "Al 2.039 2.495 -2.947", "Al -2.039 2.496 -2.947", "As 2.073 -3.731 1.295", "As -2.076 -3.733 1.295"], "at_the_reference": ["Zr 0.000 0.000 0.000", "As 0.000 1.504 -2.109", "As 0.000 1.504 2.109", "As 2.115 -1.504 0.000", "As -2.115 -1.504 0.000", "Al 4.058 0.030 0.000", "Al -4.058 0.030 0.000", "Al 0.000 -0.020 -4.068", "Al 0.000 -0.020 4.068", "Al 2.024 -2.877 -2.070", "Al 2.024 -2.877 2.070", "Al -2.024 -2.877 -2.070", "Al -2.024 -2.877 2.070", "Al 2.052 2.888 -2.040", "Al 2.052 2.888 2.040", "Al -2.052 2.888 -2.040", "Al -2.052 2.888 2.040"]}, "run_times": ["r²SCAN relaxation of the perfect crystal, in the DFT code (2 atoms): 7 s on 8 vCPUs (AMD EPYC).", "a search of a boundary's structures on the learned potential PET-MAD (36 atoms): 32 s on 16 vCPUs (AMD EPYC).", "r²SCAN relaxation of a fault, with single points of it and of the perfect crystal, in the DFT code (36 atoms): 266 s on 16 vCPUs (AMD EPYC).", "a search of a guest's sites and forms on the learned potential PET-MAD (216 atoms): 113 s on 16 vCPUs (Intel Xeon).", "r²SCAN runs of the wide cell without a guest, in the DFT code, 2 runs (216 atoms): 32 to 139 s each on 16 vCPUs (AMD EPYC).", "r²SCAN relaxation and single point of a guest at one site, in the DFT code, 10 runs (216 atoms): 677 to 2,601 s each on 16 vCPUs (AMD EPYC, Intel Xeon).", "HSE06 single points on r²SCAN's structures, in the DFT code (216 atoms): 67 s on one H100.", "PBEsol search for the perfect crystal's volume, in the DFT code (2 atoms): 4 s on 8 vCPUs (AMD EPYC).", "PBEsol single points on r²SCAN's structures, in the DFT code, 3 runs (216 atoms): 290 to 470 s each on 16 vCPUs (AMD EPYC 9755, Intel Xeon 6975P-C)."]}